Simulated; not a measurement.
{"series": "Thermal ALD from Ir(hfac)(CO)2 and Si2H6", "what_changes": "the film or its face", "about": "These values are gathered from the members' own records, and the series may have further members that aren't given here. A pair of members is compared in the methods that have both. The methods disagree on it if two put it in opposite orders, each by more than any stated margin, and it's otherwise too close to tell if one is within that margin. Signs are counted likewise. A percentage is null where the mean size is within the margin. Agreement between methods doesn't show that they're right.", "quantities": [{"quantity": "the lowest temperature at which one dose of the precursor by itself leaves a C atom a nm² in broken ligands, in K", "methods_and_checks": ["Our own mean-field simulations of thermal ALD on one face of the film, every 25 °C from 50 to 650 °C, with rate constants from plane-wave DFT: rev-vdW-DF2's structures and vibrations, and each functional's single points. Doses are 10 Pa of the precursor for 2 s and 100 Pa of each co-reactant for 10 s. optB88-vdW is close kin to rev-vdW-DF2, and RPBE has no dispersion, which can give a molecule a false barrier to landing. The model has only the film's own surface and buries free carbon only where a quantity says so, so it can miss the decomposition that ends a real window. It assumes that by-products never return, so that an uphill cycle can run, that a dose of Si or B limits itself, and that just one layer of a compound film can react in a cycle, and mixes freely. It also assumes that H and a co-reactant's own species don't crowd the precursor's, though in DFT's layers they do. Many windows rest on that, so a note gives rev-vdW-DF2's value with shared crowding where it differs. Each cycle has its own list of steps, whose choice can change a carbon-bearing precursor's growth hundreds of times, and decide whether there is any. A full layer can jam, since a step's products need their whole size in it, which can give a false lack of growth. Growth can be very sensitive to those sizes: making one residue 7% smaller cut one cycle's a hundredfold, and giving fragments that differ only in H their own sizes, in place of one, moved some onsets by over 200 K, in several functionals alike. Growth counts as the film's where it's near its composition, the precursor doesn't go on depositing with its residues, and no one foreign solid stays favoured, with over one atom a nm² of its foreign elements on the face, through all the doses (in unlimited growth, the precursor's) of the last cycle, or of most of the last ones where they swing. One usually is after some dose, so a real film may be impure. Growth doesn't count as self-limited where a longer dose of the precursor, or of a co-reactant with Al or Zn, was found to raise the deposit steeply, to several layers. All four functionals put every checked deposition from a halide, a carbonyl or RuO4 too far uphill, by about half of its enthalpy's mean size, so a lack of growth, or etching, may be false even where they agree. This model missed our pass mark against published processes (70% of each outcome right, and temperatures within 50 K, better than guessing their median and 75% in order). So did an earlier version, whose cases guided its changes. It ran at its own doses, on flat faces, and is fitted to no case, but wasn't built blind to any. Growth counted, self-limited or not, at any temperature that the paper tried, unless one foreign solid stayed favoured. The figures are rev-vdW-DF2's. Its new cases are too few for a pass. Of 6 processes that grew the metal, it grew it in 3, but all of those are just old cases with one more dose. In 6 that grew an oxide or a nitride, it grew no metal, but nothing else either. For 7 precursors, its temperatures of decomposition were a mean 219 K from the published ones (42% of the absolute temperature; +162 K with its sign), or 120 K (23%; +40 K) if their carbon can become graphite, against 85 K for guessing their median. Many of the published ones are only upper bounds, and one is disputed. On the old cases, which are no test of the changes, it grew the metal in 19 of the 24 that did (RPBE in 4, and rev-vdW-DF2 in 2 if every adsorbate crowds every other), and wrongly in 3 of the 11 that didn't. It was off by 78 K (16%; +58 K) in 18 lowest reported temperatures of growth, against 47 K for guessing, and by 267 K (50%; +255 K) in 8 of decomposition, or 126 K (24%; +37 K) with graphite, against 86 K. Temperatures outside 50 to 650 °C count as those ends, and without graphite 9 of the 15 precursors didn't decompose below 650 °C. Most of the processes that grew the metal burn the ligands of Ru, Rh or Ir, and none confirms the model's growth from a chloride, or of a silicide or an aluminide. The model also missed our pass mark on published processes for Co, Cu, Ni, Pt, W and four nitrides, with no silicide or aluminide among them. They were listed beforehand, but the model was then changed after runs on closely related cycles, and a few weren't calculated. In rev-vdW-DF2 it grew the metal in 13 of 15 that did (7 if every adsorbate crowds every other, and 4 in RPBE), though two of those were only a Cu precursor's own decomposition. The count stayed at 13 until more of nitrogen's steps were added, which made it 14, but that came after these results had been seen, so the gain is no test. It grew the metal in just 2 of 12 more that had been set aside as poorer tests. It grew a conducting nitride in 2 of 10 that did, and only from 450 °C. Of 28 that gave an oxide, another nitride or nothing, it wrongly grew the conductor in 11 (4 with that crowding), and nothing in 14. With O₂ or O₃ as the only co-reactant, all 12 processes of Co, Cu, Ni and W really gave oxides, but it gave the metal in 7. It was off by a mean 122 K (23% of the absolute temperature; +89 K with its sign) in 11 lowest reported temperatures of growth, most of all on the nitrides, against 79 K for guessing their median. In 11 temperatures of decomposition, many only bounds and none on Cu or Ni, it was off by 264 K (51%; +264 K), or 135 K (26%; +84 K) with graphite, against 66 K. Those figures count as 650 °C the 2 that didn't grow below that, and the 7 that didn't decompose (1 with graphite)."], "members": [{"member": "Ir(100)", "note": "Perhaps lower in rev-vdW-DF2, r²SCAN+rVV10, optB88-vdW and RPBE. The precursor's carbon has no sink in the model's main runs, so any that stays shuts the face, and limits the growth by assumption. A lack of deposition by the precursor alone, or a window's upper end, is therefore no sign that it's stable. In the other limit, if its carbon can also become graphite with no barrier, which may be too easy, the precursor alone still stops up to 650 °C in rev-vdW-DF2. Other residues, or fragments that don't reach bare C, can still shut the face, so that is no sign of stability either.", "rev-vdW-DF2": 323.0, "r²SCAN+rVV10": 323.0, "optB88-vdW": 323.0, "RPBE": 323.0}, {"member": "Ir(111)", "note": "None up to 923 K in RPBE. Perhaps lower in rev-vdW-DF2, r²SCAN+rVV10 and optB88-vdW. The precursor's carbon has no sink in the model's main runs, so any that stays shuts the face, and limits the growth by assumption. A lack of deposition by the precursor alone, or a window's upper end, is therefore no sign that it's stable. In the other limit, if its carbon can also become graphite with no barrier, which may be too easy, the precursor alone still stops up to 650 °C in rev-vdW-DF2. Other residues, or fragments that don't reach bare C, can still shut the face, so that is no sign of stability either.", "rev-vdW-DF2": 323.0, "r²SCAN+rVV10": 323.0, "optB88-vdW": 323.0}, {"member": "Ir(211)", "note": "Perhaps lower in rev-vdW-DF2, r²SCAN+rVV10, optB88-vdW and RPBE. In the model all sites are alike, and each fragment and top has the best place that was found, so on this face every site can act as the step's edge, and the terraces have no paths of their own. As the precursor lands, a ligand already lets go of much of its hold on the metal, so its binding includes that, and its first barriers aren't those of the whole molecule. Whether a search finds such a form is partly chance, and can make similar precursors' binding differ by over 2 eV. The precursor's carbon has no sink in the model's main runs, so any that stays shuts the face, and limits the growth by assumption. A lack of deposition by the precursor alone, or a window's upper end, is therefore no sign that it's stable. In the other limit, if its carbon can also become graphite with no barrier, which may be too easy, the precursor alone still stops up to 650 °C in rev-vdW-DF2. Other residues, or fragments that don't reach bare C, can still shut the face, so that is no sign of stability either.", "rev-vdW-DF2": 323.0, "r²SCAN+rVV10": 323.0, "optB88-vdW": 323.0, "RPBE": 323.0}], "agreement": {"margin": 25.0, "all methods but RPBE": {"on_each_member's_sign": {"agree": 3, "disagree": 0}, "on_each_pair's_order": {"agree": 0, "disagree": 0, "too_close_to_tell": 3}}, "all methods": {"on_each_member's_sign": {"agree": 3, "disagree": 0}, "on_each_pair's_order": {"agree": 0, "disagree": 0, "too_close_to_tell": 3}}, "r²SCAN+rVV10 against rev-vdW-DF2": {"on_each_member's_sign": {"agree": 3, "disagree": 0}, "on_each_pair's_order": {"agree": 0, "disagree": 0, "too_close_to_tell": 3}, "mean_difference": 0.0, "mean_absolute_difference_as_percent_of_the_mean_size": 0.0, "mean_absolute_difference_in_changes_between_members_as_percent_of_their_mean_size": null}, "optB88-vdW against rev-vdW-DF2": {"on_each_member's_sign": {"agree": 3, "disagree": 0}, "on_each_pair's_order": {"agree": 0, "disagree": 0, "too_close_to_tell": 3}, "mean_difference": 0.0, "mean_absolute_difference_as_percent_of_the_mean_size": 0.0, "mean_absolute_difference_in_changes_between_members_as_percent_of_their_mean_size": null}, "RPBE against rev-vdW-DF2": {"on_each_member's_sign": {"agree": 2, "disagree": 0}, "on_each_pair's_order": {"agree": 0, "disagree": 0, "too_close_to_tell": 1}, "mean_difference": 0.0, "mean_absolute_difference_as_percent_of_the_mean_size": 0.0, "mean_absolute_difference_in_changes_between_members_as_percent_of_their_mean_size": null}}}, {"quantity": "the width of the film's window of self-limited growth up to 400 °C, in K (25 for each temperature in it)", "methods_and_checks": ["Our own mean-field simulations of thermal ALD on one face of the film, every 25 °C from 50 to 650 °C, with rate constants from plane-wave DFT: rev-vdW-DF2's structures and vibrations, and each functional's single points. Doses are 10 Pa of the precursor for 2 s and 100 Pa of each co-reactant for 10 s. optB88-vdW is close kin to rev-vdW-DF2, and RPBE has no dispersion, which can give a molecule a false barrier to landing. The model has only the film's own surface and buries free carbon only where a quantity says so, so it can miss the decomposition that ends a real window. It assumes that by-products never return, so that an uphill cycle can run, that a dose of Si or B limits itself, and that just one layer of a compound film can react in a cycle, and mixes freely. It also assumes that H and a co-reactant's own species don't crowd the precursor's, though in DFT's layers they do. Many windows rest on that, so a note gives rev-vdW-DF2's value with shared crowding where it differs. Each cycle has its own list of steps, whose choice can change a carbon-bearing precursor's growth hundreds of times, and decide whether there is any. A full layer can jam, since a step's products need their whole size in it, which can give a false lack of growth. Growth can be very sensitive to those sizes: making one residue 7% smaller cut one cycle's a hundredfold, and giving fragments that differ only in H their own sizes, in place of one, moved some onsets by over 200 K, in several functionals alike. Growth counts as the film's where it's near its composition, the precursor doesn't go on depositing with its residues, and no one foreign solid stays favoured, with over one atom a nm² of its foreign elements on the face, through all the doses (in unlimited growth, the precursor's) of the last cycle, or of most of the last ones where they swing. One usually is after some dose, so a real film may be impure. Growth doesn't count as self-limited where a longer dose of the precursor, or of a co-reactant with Al or Zn, was found to raise the deposit steeply, to several layers. All four functionals put every checked deposition from a halide, a carbonyl or RuO4 too far uphill, by about half of its enthalpy's mean size, so a lack of growth, or etching, may be false even where they agree. This model missed our pass mark against published processes (70% of each outcome right, and temperatures within 50 K, better than guessing their median and 75% in order). So did an earlier version, whose cases guided its changes. It ran at its own doses, on flat faces, and is fitted to no case, but wasn't built blind to any. Growth counted, self-limited or not, at any temperature that the paper tried, unless one foreign solid stayed favoured. The figures are rev-vdW-DF2's. Its new cases are too few for a pass. Of 6 processes that grew the metal, it grew it in 3, but all of those are just old cases with one more dose. In 6 that grew an oxide or a nitride, it grew no metal, but nothing else either. For 7 precursors, its temperatures of decomposition were a mean 219 K from the published ones (42% of the absolute temperature; +162 K with its sign), or 120 K (23%; +40 K) if their carbon can become graphite, against 85 K for guessing their median. Many of the published ones are only upper bounds, and one is disputed. On the old cases, which are no test of the changes, it grew the metal in 19 of the 24 that did (RPBE in 4, and rev-vdW-DF2 in 2 if every adsorbate crowds every other), and wrongly in 3 of the 11 that didn't. It was off by 78 K (16%; +58 K) in 18 lowest reported temperatures of growth, against 47 K for guessing, and by 267 K (50%; +255 K) in 8 of decomposition, or 126 K (24%; +37 K) with graphite, against 86 K. Temperatures outside 50 to 650 °C count as those ends, and without graphite 9 of the 15 precursors didn't decompose below 650 °C. Most of the processes that grew the metal burn the ligands of Ru, Rh or Ir, and none confirms the model's growth from a chloride, or of a silicide or an aluminide. The model also missed our pass mark on published processes for Co, Cu, Ni, Pt, W and four nitrides, with no silicide or aluminide among them. They were listed beforehand, but the model was then changed after runs on closely related cycles, and a few weren't calculated. In rev-vdW-DF2 it grew the metal in 13 of 15 that did (7 if every adsorbate crowds every other, and 4 in RPBE), though two of those were only a Cu precursor's own decomposition. The count stayed at 13 until more of nitrogen's steps were added, which made it 14, but that came after these results had been seen, so the gain is no test. It grew the metal in just 2 of 12 more that had been set aside as poorer tests. It grew a conducting nitride in 2 of 10 that did, and only from 450 °C. Of 28 that gave an oxide, another nitride or nothing, it wrongly grew the conductor in 11 (4 with that crowding), and nothing in 14. With O₂ or O₃ as the only co-reactant, all 12 processes of Co, Cu, Ni and W really gave oxides, but it gave the metal in 7. It was off by a mean 122 K (23% of the absolute temperature; +89 K with its sign) in 11 lowest reported temperatures of growth, most of all on the nitrides, against 79 K for guessing their median. In 11 temperatures of decomposition, many only bounds and none on Cu or Ni, it was off by 264 K (51%; +264 K), or 135 K (26%; +84 K) with graphite, against 66 K. Those figures count as 650 °C the 2 that didn't grow below that, and the 7 that didn't decompose (1 with graphite)."], "members": [{"member": "Ir(100)", "note": "The precursor's carbon has no sink in the model's main runs, so any that stays shuts the face, and limits the growth by assumption. A lack of deposition by the precursor alone, or a window's upper end, is therefore no sign that it's stable. In the other limit, if its carbon can also become graphite with no barrier, which may be too easy, the precursor alone still stops up to 650 °C in rev-vdW-DF2. Other residues, or fragments that don't reach bare C, can still shut the face, so that is no sign of stability either.", "rev-vdW-DF2": 0.0, "r²SCAN+rVV10": 0.0, "optB88-vdW": 0.0, "RPBE": 0.0}, {"member": "Ir(111)", "note": "The precursor's carbon has no sink in the model's main runs, so any that stays shuts the face, and limits the growth by assumption. A lack of deposition by the precursor alone, or a window's upper end, is therefore no sign that it's stable. In the other limit, if its carbon can also become graphite with no barrier, which may be too easy, the precursor alone still stops up to 650 °C in rev-vdW-DF2. Other residues, or fragments that don't reach bare C, can still shut the face, so that is no sign of stability either.", "rev-vdW-DF2": 0.0, "r²SCAN+rVV10": 0.0, "optB88-vdW": 0.0, "RPBE": 0.0}, {"member": "Ir(211)", "note": "In the model all sites are alike, and each fragment and top has the best place that was found, so on this face every site can act as the step's edge, and the terraces have no paths of their own. As the precursor lands, a ligand already lets go of much of its hold on the metal, so its binding includes that, and its first barriers aren't those of the whole molecule. Whether a search finds such a form is partly chance, and can make similar precursors' binding differ by over 2 eV. The precursor's carbon has no sink in the model's main runs, so any that stays shuts the face, and limits the growth by assumption. A lack of deposition by the precursor alone, or a window's upper end, is therefore no sign that it's stable. In the other limit, if its carbon can also become graphite with no barrier, which may be too easy, the precursor alone still stops up to 650 °C in rev-vdW-DF2. Other residues, or fragments that don't reach bare C, can still shut the face, so that is no sign of stability either.", "rev-vdW-DF2": 0.0, "r²SCAN+rVV10": 0.0, "optB88-vdW": 0.0, "RPBE": 0.0}], "agreement": {"margin": 25.0, "all methods but RPBE": {"on_each_member's_sign": {"agree": 0, "disagree": 0, "too_close_to_tell": 3}, "on_each_pair's_order": {"agree": 0, "disagree": 0, "too_close_to_tell": 3}}, "all methods": {"on_each_member's_sign": {"agree": 0, "disagree": 0, "too_close_to_tell": 3}, "on_each_pair's_order": {"agree": 0, "disagree": 0, "too_close_to_tell": 3}}, "r²SCAN+rVV10 against rev-vdW-DF2": {"on_each_member's_sign": {"agree": 0, "disagree": 0, "too_close_to_tell": 3}, "on_each_pair's_order": {"agree": 0, "disagree": 0, "too_close_to_tell": 3}, "mean_difference": 0.0, "mean_absolute_difference_as_percent_of_the_mean_size": null, "mean_absolute_difference_in_changes_between_members_as_percent_of_their_mean_size": null}, "optB88-vdW against rev-vdW-DF2": {"on_each_member's_sign": {"agree": 0, "disagree": 0, "too_close_to_tell": 3}, "on_each_pair's_order": {"agree": 0, "disagree": 0, "too_close_to_tell": 3}, "mean_difference": 0.0, "mean_absolute_difference_as_percent_of_the_mean_size": null, "mean_absolute_difference_in_changes_between_members_as_percent_of_their_mean_size": null}, "RPBE against rev-vdW-DF2": {"on_each_member's_sign": {"agree": 0, "disagree": 0, "too_close_to_tell": 3}, "on_each_pair's_order": {"agree": 0, "disagree": 0, "too_close_to_tell": 3}, "mean_difference": 0.0, "mean_absolute_difference_as_percent_of_the_mean_size": null, "mean_absolute_difference_in_changes_between_members_as_percent_of_their_mean_size": null}}}]}